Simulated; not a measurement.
{"material": "Pnma GeS(100) on P-3m1 CaMg₂N₂(10-11)", "family": "junctions of semiconductors and insulators", "design": {"substrate": "CaMg2N2", "film": "GeS", "fit": 1}, "method": "One abrupt interface between two stoichiometric slabs in vacuum, at 0 K, with the film strained to the substrate. Indices are on the axes of each space group's standard setting. Each crystal was relaxed beforehand in r²SCAN+rVV10 in VASP. The learned potential PET-MAD ranked its faces and endings, and with D3 chose the arrangement, and but for magnetic metals and some other magnets set the film's thinning and inner displacements and each slab's far face, which DFT holds as they are. r²SCAN+rVV10 in our DFT code (PAW, 480 eV, dipole correction) relaxed up to 6 Å on each side of the interface, and the same atoms of each slab alone, for up to three pairs of endings. The values are those of the pair with the highest work of separation less the cost of its two cuts, which is the potential's less what the bare slabs gain in DFT. Band edges are those of the unstrained bulk crystals in HSE06, plus any spin–orbit shift from r²SCAN in VASP, lined up by the atoms' potentials in each slab's middle, and followed to the interface along any field there.", "check_against_measurements": {"summary": "The valence offsets were compared with published measurements on 103 pairs, whatever face was measured, and the conduction offsets on 40, many of them derived from measured gaps. They were 0.91 and 0.93 eV off (root mean square). Half of the valence offsets were within 0.38 eV, but 19 missed by over 1 eV, and the worst by 3.9 eV. Sorted afterwards, those with a face that is said to be made neutral by a partly filled plane, or with a warning of a field, did no better than predicting no change, and those with a gap of over 6 eV were about 1.2 eV off. The work and the dipole are unchecked. About a fifth of the library was added after this comparison: most of its magnets, ordered alloys and semimetals, every crystal of over 24 atoms, and those with Pr, Nd or a noble gas.", "properties": {"valence offset": {"bar": "missed, with a mean error in a change of 0.92 eV, against a bar of 0.35 and 1.76 for predicting no change", "least_change_taken_as_resolved": "0.95 eV"}, "conduction offset": {"bar": "missed, with a mean error in a change of 0.70 eV, against a bar of 0.35 and 1.42 for predicting no change", "least_change_taken_as_resolved": "0.95 eV"}}}, "warnings": ["Nothing tests how far the two crystals would react in time, or whether this interface could be grown. Other faces, endings or oxygen contents can give very different values."], "caution": "Some of these results are doubtful; see the notes after them.", "substrate": {"formula": "CaMg2N2", "space_group": "P-3m1", "lattice_lengths_A": [3.523, 3.523, 6.041], "face": "(10-11)", "cells_in_the_ending": 1, "outer_planes_before_relaxing": "Mg, CaN at 0.7 Å, N at 1.0 Å, Mg at 1.7 Å", "on_the_relaxed_bare_face": "each element's outermost atom lies at a depth of 0.0 Å for Mg, 0.5 Å for N and 0.6 Å for Ca", "hse06_gap_eV": 3.31, "r2scan_rvv10_gap_without_spin_orbit_coupling_eV": 2.78, "spin_orbit_coupling_included": false, "bare_ionisation_energy_eV": 3.79, "bare_electron_affinity_eV": 0.49}, "film": {"formula": "GeS", "space_group": "Pnma", "lattice_lengths_A": [10.519, 3.602, 4.409], "face": "(100)", "cells_in_the_ending": 1, "outer_planes_before_relaxing": "GeS, GeS at 2.5 Å", "on_the_relaxed_bare_face": "each element's outermost atom lies at a depth of 0.0 Å for Ge and 0.3 Å for S", "note": "The lattice lengths are the unstrained crystal's, and the bare levels the strained film's.", "hse06_gap_eV": 1.69, "r2scan_rvv10_gap_without_spin_orbit_coupling_eV": 1.3, "spin_orbit_coupling_included": true, "bare_ionisation_energy_eV": 5.18, "bare_electron_affinity_eV": 3.49}, "fit": "3 cells of GeS(100) on 2 of CaMg₂N₂(10-11), with [010] along [1-210], in 47.7 Å² and 130 atoms; the film is strained by +2.3% and −2.2% in the plane and +0.4% along its normal", "values": {"valence_offset_eV": 0.27, "conduction_offset_eV": -1.34, "work_of_separation_J_per_m2": 0.9, "shortest_distance_across_A": 1.88, "interface_dipole_eV": 1.66, "alignment": "straddling (type I), with the lower conduction edge in GeS and the higher valence edge in GeS"}, "standard_errors": {}, "definitions": {"valence_offset_eV": "The film's valence edge less the substrate's.", "conduction_offset_eV": "The film's conduction edge less the substrate's.", "work_of_separation_J_per_m2": "The energy to part the interface into two relaxed slabs, with the film still strained.", "shortest_distance_across_A": "The shortest distance between an atom of the substrate and one of the film.", "interface_dipole_eV": "How far joining raises the film's levels against the substrate's, from where a common vacuum level puts them."}, "search": ["the learned potential PET-MAD, with D3's dispersion, relaxed 32 placings, and has a work of separation of 1.00 J/m² for this one", "CaMg₂N₂ ends, before relaxing and in one cell of its face, in Mg, CaN at 0.7 Å, N at 1.0 Å, Mg at 1.7 Å", "GeS ends, before relaxing and in one cell of its face, in GeS, GeS at 2.5 Å"], "other_endings": [], "bonding": "shortest distance across 1.88 Å (Ge–N, the film's atom first); contacts within 1.17 times their covalent radii and 0.7 Å of both atoms' shortest: Ge–N 2.1 per nm² at 1.88 Å, Ge–Mg 6.3 per nm² at 2.75–2.99 Å, S–Mg 4.2 per nm² at 2.86–2.87 Å, Ge–Ca 2.1 per nm² at 3.36 Å", "structure": {"cell_A": [[3.523, 0.0, 0.0], [0.0, 13.536, 0.0], [0.0, 0.0, 57.6]], "symbols": "Mg N Ca N Mg Mg N Ca N Mg Mg N Ca N Mg Mg N Ca N Mg Mg N Ca N Mg Mg N Ca N Mg Mg N Ca N Mg Mg N Ca N Mg Mg N Ca N Mg Mg N Ca N Mg Mg N Ca N Mg Mg N Ca N Mg Mg N Ca N Mg Mg N Ca N Mg Ge S S Ge Ge S S Ge Ge S S Ge Ge S S Ge Ge S S Ge Ge S S Ge Ge S S Ge Ge S S Ge Ge S S Ge Ge S S Ge Ge S S Ge Ge S S Ge Ge S S Ge Ge S S Ge Ge S S Ge", "substrate_atoms": 70, "positions_from_the_learned_potential_A": [[3.52, 2.34, 6.79], [1.76, 3.3, 7.32], [0.0, 5.35, 7.43], [3.52, 0.38, 7.76], [1.76, 1.32, 8.42], [1.76, 3.8, 9.37], [0.0, 4.75, 10.04], [1.76, 6.64, 10.24], [1.76, 1.79, 10.45], [3.52, 2.75, 11.07], [3.52, 5.18, 12.12], [1.76, 6.13, 12.78], [1.76, 1.27, 12.96], [3.52, 3.17, 13.13], [1.76, 4.12, 13.79], [1.76, 6.55, 14.84], [1.76, 0.74, 15.5], [0.0, 2.64, 15.68], [1.76, 4.54, 15.86], [0.0, 5.5, 16.51], [1.76, 1.16, 17.57], [0.0, 2.12, 18.22], [1.76, 4.02, 18.4], [3.52, 5.92, 18.58], [0.0, 0.11, 19.24], [0.0, 2.53, 20.34], [1.76, 3.54, 21.03], [3.52, 5.38, 21.16], [0.0, 0.53, 21.28], [1.76, 1.41, 22.01], [1.76, 3.82, 23.17], [3.52, 4.75, 23.95], [0.01, 13.33, 23.96], [1.76, 1.84, 23.99], [3.52, 2.55, 24.86], [1.76, 9.11, 6.79], [3.52, 10.07, 7.32], [1.77, 12.12, 7.43], [1.76, 7.15, 7.76], [3.52, 8.09, 8.42], [3.52, 10.56, 9.37], [1.76, 11.51, 10.04], [3.52, 13.4, 10.24], [3.52, 8.55, 10.45], [1.76, 9.51, 11.07], [1.76, 11.94, 12.12], [0.0, 12.9, 12.78], [0.0, 8.03, 12.96], [1.76, 9.94, 13.13], [0.0, 10.89, 13.79], [3.52, 13.32, 14.84], [0.0, 7.51, 15.5], [1.76, 9.41, 15.68], [3.52, 11.31, 15.86], [1.76, 12.27, 16.51], [3.52, 7.93, 17.57], [1.76, 8.88, 18.22], [-0.0, 10.78, 18.4], [1.76, 12.69, 18.58], [1.76, 6.88, 19.24], [1.76, 9.33, 20.25], [3.52, 10.24, 20.84], [1.76, 12.2, 21.09], [1.76, 7.27, 21.33], [3.52, 8.26, 21.88], [3.52, 10.68, 22.86], [1.76, 11.66, 23.49], [1.76, 7.13, 23.99], [3.52, 8.81, 23.92], [1.76, 9.89, 24.64], [1.74, 3.35, 50.81], [3.5, 1.74, 50.49], [1.74, 3.98, 48.47], [3.5, 5.59, 48.16], [1.73, 2.16, 45.43], [3.5, 3.78, 45.14], [1.74, 6.03, 43.06], [3.5, 4.42, 42.77], [1.74, 3.29, 40.15], [3.5, 1.67, 39.85], [1.73, 3.93, 37.79], [3.49, 5.54, 37.49], [1.73, 2.16, 34.87], [3.5, 3.78, 34.58], [1.74, 6.03, 32.51], [3.5, 4.42, 32.21], [1.74, 3.57, 29.16], [3.5, 1.82, 29.22], [1.75, 3.81, 26.7], [3.51, 5.32, 25.73], [1.74, 12.37, 50.81], [3.5, 10.76, 50.49], [1.74, 13.0, 48.47], [3.5, 1.07, 48.16], [1.73, 11.19, 45.43], [3.5, 12.8, 45.14], [1.74, 1.52, 43.06], [3.5, 13.44, 42.77], [1.74, 12.31, 40.15], [3.5, 10.69, 39.85], [1.73, 12.95, 37.79], [3.49, 1.03, 37.49], [1.73, 11.19, 34.87], [3.5, 12.8, 34.58], [1.74, 1.52, 32.51], [3.5, 13.44, 32.21], [1.74, 12.26, 29.62], [3.51, 10.64, 29.3], [1.75, 12.93, 27.25], [3.51, 0.98, 27.08], [1.74, 7.86, 50.81], [3.5, 6.25, 50.49], [1.74, 8.49, 48.47], [3.5, 10.1, 48.16], [1.73, 6.67, 45.43], [3.5, 8.29, 45.14], [1.74, 10.55, 43.06], [3.5, 8.93, 42.77], [1.74, 7.8, 40.15], [3.5, 6.18, 39.85], [1.73, 8.44, 37.79], [3.49, 10.05, 37.49], [1.73, 6.67, 34.87], [3.5, 8.29, 34.58], [1.74, 10.55, 32.51], [3.5, 8.93, 32.21], [1.75, 7.57, 29.62], [3.52, 6.11, 29.16], [1.75, 8.46, 27.11], [3.51, 10.05, 26.99]], "relaxed_positions_A": [[3.52, 2.34, 6.79], [1.76, 3.3, 7.32], [0.0, 5.35, 7.43], [3.52, 0.38, 7.76], [1.76, 1.32, 8.42], [1.76, 3.8, 9.37], [0.0, 4.75, 10.04], [1.76, 6.64, 10.24], [1.76, 1.79, 10.45], [3.52, 2.75, 11.07], [3.52, 5.18, 12.12], [1.76, 6.13, 12.78], [1.76, 1.27, 12.96], [3.52, 3.17, 13.13], [1.76, 4.12, 13.79], [1.76, 6.55, 14.84], [1.76, 0.74, 15.5], [0.0, 2.64, 15.68], [1.76, 4.54, 15.86], [0.0, 5.5, 16.51], [1.76, 1.16, 17.57], [0.0, 2.12, 18.22], [1.76, 4.02, 18.4], [3.52, 5.92, 18.58], [0.0, 0.11, 19.24], [-0.0, 2.53, 20.35], [1.76, 3.54, 21.04], [3.52, 5.38, 21.16], [-0.0, 0.51, 21.28], [1.76, 1.4, 22.01], [1.76, 3.81, 23.17], [3.52, 4.73, 23.97], [0.0, 13.33, 23.97], [1.76, 1.83, 24.0], [3.52, 2.54, 24.84], [1.76, 9.11, 6.79], [3.52, 10.07, 7.32], [1.77, 12.12, 7.43], [1.76, 7.15, 7.76], [3.52, 8.09, 8.42], [3.52, 10.56, 9.37], [1.76, 11.51, 10.04], [3.52, 13.4, 10.24], [3.52, 8.55, 10.45], [1.76, 9.51, 11.07], [1.76, 11.94, 12.12], [0.0, 12.9, 12.78], [0.0, 8.03, 12.96], [1.76, 9.94, 13.13], [0.0, 10.89, 13.79], [3.52, 13.32, 14.84], [0.0, 7.51, 15.5], [1.76, 9.41, 15.68], [3.52, 11.31, 15.86], [1.76, 12.27, 16.51], [3.52, 7.93, 17.57], [1.76, 8.88, 18.22], [0.0, 10.78, 18.4], [1.76, 12.69, 18.58], [1.76, 6.88, 19.24], [1.76, 9.33, 20.25], [3.52, 10.24, 20.84], [1.76, 12.19, 21.09], [1.76, 7.26, 21.35], [3.52, 8.26, 21.89], [3.52, 10.68, 22.86], [1.76, 11.66, 23.48], [1.76, 7.14, 24.0], [3.52, 8.81, 23.92], [1.76, 9.91, 24.64], [1.75, 3.46, 50.79], [3.51, 1.85, 50.46], [1.75, 4.09, 48.45], [3.51, 5.7, 48.14], [1.75, 2.27, 45.4], [3.51, 3.89, 45.11], [1.75, 6.14, 43.04], [3.51, 4.53, 42.75], [1.75, 3.4, 40.12], [3.51, 1.78, 39.83], [1.75, 4.04, 37.77], [3.51, 5.65, 37.47], [1.75, 2.27, 34.84], [3.51, 3.89, 34.55], [1.75, 6.14, 32.48], [3.51, 4.53, 32.19], [1.75, 3.61, 29.19], [3.51, 1.88, 29.24], [1.75, 3.79, 26.73], [3.52, 5.3, 25.76], [1.75, 12.48, 50.79], [3.51, 10.87, 50.46], [1.75, 13.11, 48.45], [3.51, 1.19, 48.14], [1.75, 11.3, 45.4], [3.51, 12.92, 45.11], [1.75, 1.63, 43.04], [3.51, 13.56, 42.75], [1.75, 12.42, 40.12], [3.51, 10.81, 39.83], [1.75, 13.06, 37.77], [3.51, 1.14, 37.47], [1.75, 11.3, 34.84], [3.51, 12.92, 34.55], [1.75, 1.63, 32.48], [3.51, 13.56, 32.19], [1.75, 12.25, 29.68], [3.51, 10.63, 29.35], [1.75, 12.93, 27.32], [3.51, 0.98, 27.11], [1.75, 7.97, 50.79], [3.51, 6.36, 50.46], [1.75, 8.6, 48.45], [3.51, 10.21, 48.14], [1.75, 6.79, 45.4], [3.51, 8.4, 45.11], [1.75, 10.66, 43.04], [3.51, 9.04, 42.75], [1.75, 7.91, 40.12], [3.51, 6.29, 39.83], [1.75, 8.55, 37.77], [3.51, 10.16, 37.47], [1.75, 6.79, 34.84], [3.51, 8.4, 34.55], [1.75, 10.66, 32.48], [3.51, 9.04, 32.19], [1.75, 7.55, 29.64], [3.51, 6.08, 29.18], [1.75, 8.46, 27.14], [3.52, 10.05, 27.04]], "largest_force_eV_per_A": 0.02}, "notes_on_the_results": {"warnings": ["The joined cell has rearranged, moving an atom of Ge in GeS by 1.2 Å, and another search could end elsewhere."]}, "run_times": ["structure search with the learned potential PET-MAD and D3 (130 atoms): 205 s on 16 vCPUs (AMD EPYC).", "r²SCAN+rVV10 potentials and edges of a bulk crystal in our DFT code, 2 runs (5 to 8 atoms): 5 to 6 s each on 16 vCPUs (AMD EPYC, Intel Xeon).", "HSE06 band edges of a bulk crystal in our DFT code, 2 runs (5 to 8 atoms): 5 to 6 s each on 16 vCPUs (AMD EPYC).", "r²SCAN+rVV10 relaxation of a slab in our DFT code, 3 runs (60 to 130 atoms): 108 to 966 s each on 16 vCPUs (Intel Xeon).", "r²SCAN+rVV10 single point of a slab in our DFT code, 3 runs (60 to 130 atoms): 41 to 249 s each on 16 vCPUs (Intel Xeon)."]}